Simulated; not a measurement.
{"film": "amorphous In–Ga–Zn oxide (In:Ga:Zn = 2:1:2)", "defect": "one Cl in place of an O", "series": "Cl atoms in place of O in amorphous In–Ga–Zn oxide (In:Ga:Zn = 2:1:2), from site to site", "method": "Plane-wave PAW DFT in our DFT code, at the one k-point (¼, ¼, ¼) and at the film's own fixed lattice. r²SCAN found the structures, with the middle of a smooth cutoff at 330 eV in the searches and then at 540 eV. HSE06, DD-PBE0 and HISS are single points at those structures, at 510 eV. DD-PBE0 has 1/ε∞ = 0.265 of exact exchange, by the film's calculated ε∞, and HISS is a double range-separated hybrid. An even number of electrons was relaxed without spin, and then tested for a lower magnetic state in r²SCAN, but not in the hybrids. \"HSE06, relaxed\" is no single point, but has each structure converged again in HSE06. At each charge DFT relaxed starting structures about the site. Where a first round of those gave a form of the wanted sort, with an even number of electrons, a learned potential proposed more. The lowest form of that sort was taken, which needn't be the lowest in the cell. Where hops were searched, it then settled, step by step, into any lower minimum that it reaches with its charge kept, either over less than 0.2 eV or, if that minimum is no hop away, by a way no higher than its lowest hop. The film wasn't annealed about it. At +1 it's the ion Cl⁻ at the chosen O's site, or within 2.5 Å of it. At −1, r²SCAN searched for a form that traps two further electrons on metals, of which one lies within 4.2 Å of that site or of the ion. Where there is none, or the level (+1/−1) lies over the conduction edge, it's a shallow donor as far as this search shows, and any such trap is at most metastable. Its starts had the ion at or beside its site, so that form and level are for an ion that has had no time to diffuse away. Parting into a neutral vacancy and a distant ion is often lower, and is estimated apart, where both were calculated. That adds the vacancy's formation energy to that of the added ion that is its cell's lowest in r²SCAN, with no interaction or barrier. Charge 0 wasn't searched, since all three traps of one electron that we tested gave it to the band in a larger cell. A hop moves the defect by over 1.5 Å, or changes which anions are bonded to each other. It keeps its charge all the way, and in r²SCAN has a barrier back of at least 0.15 eV. Ways on which the charge leaves for a band weren't aimed at, and don't count. A move of under 2.5 Å counts only if the ion both loses a metal and gains one. Changing places with an O was hardly searched. A hop may only cross the void that it's in, and leaving that can take several times as much, so the lowest doesn't show how mobile it is. Its hops were aimed at places between the film's atoms. Most leave its own site vacant, though an O may move in. Those by way of a second vacancy, which may be far lower, weren't searched. A hop's barrier is r²SCAN's highest saddle over the start, with no zero-point energy or correction for images. Where it has several, those within 0.1 eV of that one were tested too, and some lower ones, as where its prefactor is large. Its rate adds the waiting time over any of them that lengthens the wait by a quarter or more in some method. An untested one may still be the slowest. A rate is along that one way, and counts no time in any minimum but the start. A hop's end may fall further. A single hop may be undone, so these aren't the activation energies of diffusion. Climbing-image nudged elastic bands (NEBs) ran towards the likeliest neighbouring minima. A saddle was sought at each hump, and any that converged was relaxed down both sides, until saddles, or NEBs with no hump, joined the two ends, or a few rounds had run. The lowest hops found are given, with each sort of end in turn. Rates are from harmonic transition-state theory with quantum modes and no thermal expansion, times Skodje and Truhlar's tunnelling factor for a parabolic barrier. A prefactor is one saddle's rate divided by exp(−barrier/kT), so it includes the zero-point energy, which the barrier leaves out. Every method's rate has r²SCAN's prefactor, in which any other mode within 15 cm⁻¹ of zero counts as 15. The modes are the whole cell's, at the lower cutoff. Structures and charges are r²SCAN's. A way that was still unjoined after a few rounds of NEBs was dropped, unless those put it under every joined hop, in which case more were run. In, Ga and Zn count as bonded to O, F or N within 2.65, 2.35 and 2.5 Å, and to Cl within 0.35 more. Two anions are bonded within 2.1 Å, or 2.3 with Cl. A metal's count of O leaves out an added O₂. Its bond to O is broken or made if it passes that length by 0.15 Å on both sides.", "film's_making": "The film is modelled by 7 cubic, periodic and stoichiometric cells of 161 atoms, with no surface and no hydrogen of their own. A learned potential cooled each from a melt, at 10 K/ps from 1,900 to 700 K, at no pressure. 1 more of this film's cells was dropped for beginning to crystallise. r²SCAN relaxed the cells to zero pressure, though a cube keeps a shear stress of about 1 GPa, and aged them: it put a vacancy (neutral, and +2) or a proton at each O, or a hydride beside each metal atom, relaxed, undid that and relaxed again, and kept any form that was over 0.04 eV lower with no O–O or metal–metal bond. A wider search can still find lower ones. A sputtered or ALD film isn't made so, and its structure may differ.", "known_errors": "At 14 sites of seven such defects in two compositions, r²SCAN's search was repeated with about twice the starts and paths. Two, of F and Cl in an O's place, found lower starts and hadn't ended. Of the others' 14 lowest barriers, eight stayed within 0.05 eV, and six fell, by 3 to 23%, so a lower hop is often missed. Converged again in cells four times as large, in r²SCAN at the lower cutoff, 13 barriers moved by 0.06 eV (root mean square; 4% of their mean), and one of them by about 20%. Another, which moves 26 atoms, didn't converge there. At the same structures, 94 r²SCAN barriers, none of them O₂'s, differed in VASP by 0.05 eV (root mean square; 4% of their mean), and the oxide ion's by 9%. Against the RPA at the same structures, 131 barriers of F, Cl, N₂ and the oxide ion differed by 8% in r²SCAN, 4% in HSE06, 5% in DD-PBE0 and 14% in HISS (root mean squares, over their mean of 1.3 eV). These defects' prefactors weren't tested, and nor was the harmonic approximation.", "lab_check": "We know of no measured barrier or rate that is surely this defect's, so these values are unchecked.", "cell": {"atoms": "In28 Ga14 Zn28 O91", "side_Å": 12.74, "film's_density_g/cm³": 6.03}, "site": "cell 1, site 81 (InGaZn2), an O that was chosen at random, apart from its cell's others", "charges": [{"charge": "+1", "start": {"it_is": "a chloride ion", "its_anions": [{"atom": "Cl", "its_metals_(and_how_many_O_each_has)": "Zn at 2.29 Å (3 O), Ga at 2.36 Å (4 O), Zn at 2.37 Å (3 O), In at 2.84 Å (5 O)", "Bader_charge_e": -0.65}]}, "search": "18 relaxations at neighbouring places, 14 NEBs and 13 saddles, some of which may be the same", "hops": [{"hop": "Cl moves to another place", "its_move_Å": 3.29, "its_metals": {"kept": "none", "lost": "InGaZn2", "gained": "InZn"}, "from_its_site_at_the_start_and_the_end_Å": [0.1, 3.3], "an_O_ends_within_1_Å_of_where_it_was": false, "saddles_on_the_way": 1, "film's_change": {"furthest_move": "Cl by 3.29 Å", "move_over_0.5_Å": "1 Cl, 3 O and 2 Zn", "bonds_broken": "2 In–O and 3 Zn–O", "bonds_made": "1 Ga–O and 4 Zn–O"}, "saddle": {"its_unstable_mode_moves_most": "Cl", "its_anions": [{"atom": "Cl", "its_metals_(and_how_many_O_each_has)": "Ga at 2.32 Å (4 O), Zn at 2.35 Å (3 O), In at 2.56 Å (5 O)", "Bader_charge_e": -0.66}], "atoms_within_3.5_Å_of_the_moving_Cl_xyz": "Cl 0.00 0.00 0.00; Ga -1.96 1.22 0.22; Zn 0.55 -0.76 -2.15; In 0.89 0.59 2.32; O 1.54 -1.88 -0.92; O -1.34 0.94 2.17; O -1.44 1.82 -1.49; O 2.67 0.37 1.04; Zn 0.47 2.51 -1.54; O -3.06 -0.26 0.09; O -1.22 -1.26 -2.53; Ga 2.93 -1.13 -0.07; O 0.20 -1.35 2.90; O 1.20 2.58 1.58; In -2.42 -2.05 -0.87; Zn -1.79 -0.79 2.87", "imaginary_wavenumber_cm⁻¹": 102}, "end": {"it_is": "a chloride ion", "its_anions": [{"atom": "Cl", "its_metals_(and_how_many_O_each_has)": "Zn at 2.40 Å (4 O), In at 2.48 Å (5 O)", "Bader_charge_e": -0.66}]}, "end_over_the_start_eV": {"r²SCAN": -0.35, "HSE06": -0.33, "DD-PBE0": -0.33, "HISS": -0.35, "HSE06, relaxed": -0.35}, "barrier_eV": {"r²SCAN": 1.44, "HSE06": 1.45, "DD-PBE0": 1.46, "HISS": 1.56, "HSE06, relaxed": 1.45}, "barrier's_range_across_methods": {"eV": 0.12, "percent_of_their_mean": 8}, "zero-point_change_eV": -0.03, "rates": {"100 °C": {"prefactor_THz": 13.0, "log10_of_the_rate_per_second": {"r²SCAN": -6.3, "HSE06": -6.5, "DD-PBE0": -6.7, "HISS": -8.0, "HSE06, relaxed": -6.5}, "range_in_decades": 1.7}, "250 °C": {"prefactor_THz": 12.0, "log10_of_the_rate_per_second": {"r²SCAN": -0.8, "HSE06": -0.9, "DD-PBE0": -1.0, "HISS": -2.0, "HSE06, relaxed": -0.9}, "range_in_decades": 1.2}, "400 °C": {"prefactor_THz": 12.0, "log10_of_the_rate_per_second": {"r²SCAN": 2.3, "HSE06": 2.2, "DD-PBE0": 2.1, "HISS": 1.4, "HSE06, relaxed": 2.2}, "range_in_decades": 0.9}}}], "barriers_of_the_other_hops_that_were_found,_in_r²SCAN_at_the_lower_cutoff_eV": [1.9], "notes": ["r²SCAN's search also met a minimum 0.72 eV under the start, with the defect 5.0 Å away and 12 of the atoms moved by over 0.5 Å."]}], "note_on_the_runs": "A run of rough relaxations has up to four, with the time of all and the steps of the longest.", "run_times": ["rough r²SCAN relaxations of a search, in our DFT code, 5 runs (161 atoms): 487 to 1,151 s each on 4 vCPUs (AMD EPYC, Intel Xeon).", "rough r²SCAN bands, with their saddles and descents, in our DFT code, 14 runs (161 atoms): 170 to 4,361 s each on 4 vCPUs (AMD EPYC, Intel Xeon).", "r²SCAN saddle search and single point, in our DFT code (161 atoms): 256 s on 8 vCPUs (AMD EPYC).", "single points in HSE06, DD-PBE0, HISS, with the search for lower states, in our DFT code, 2 runs (161 atoms): 39 to 49 s each on one H100.", "HSE06 saddle search and single point, in our DFT code (161 atoms): 27 s on one H100.", "r²SCAN relaxation and single point, in our DFT code (161 atoms): 206 s on 8 vCPUs (AMD EPYC).", "HSE06 relaxation and single point, in our DFT code (161 atoms): 29 s on one H100.", "the whole cell's rough r²SCAN force constants, by finite differences, in our DFT code, 2 runs (161 atoms): 190 to 225 s each on one H100."]}